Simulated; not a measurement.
{"formula": "Sc2Mn4Si5", "space_group": "Ibam", "property": "orbital make-up of the electronic states", "method": {"name": "r²SCAN, with Löwdin's projections of the states", "program": "our DFT code", "known_error": "In our tests on 61 crystals, our DFT code and VASP agreed within 0.05 eV on a centre and 1 point on a share nine times in ten, but another choice of orbitals often changes a share by 10 to 60% of itself, and typically moves a centre by 0.1 eV, or by 0.3 for an early metal's d and 0.7 for a metal's p."}, "notes": ["Our DFT code projects the states on free atoms' orbitals, made orthogonal by Löwdin's method, and our own script averages over energy, so counts and shares are approximate.", "A shell's centre is the mean energy of the middle 80% of its filled states, over all its element's atoms, and its marks are the means around their 10% and 90% points. Its count includes its share of the bonds, so a formally empty shell has one too.", "Energies are from the Fermi level, and states are counted down to −12 eV, or −17 for Sc 3d and Si 3p. A shell may have gaps between its marks, so its centre is a mean and needn't be a level. Weight in a distant band can pull a mark far out, and the centre too.", "Densities of states are of both spins, and are converged to about 5%, except beside narrow peaks and in dips. Those at the Fermi level are averaged over about 0.1 eV, so beside a steep edge they take in its tail.", "The rest of the states lies in shells that aren't named, such as most elements' outer s, or in no orbital, as between the atoms. Most metals' empty p shells aren't projected on, so their neighbours' counts and shares take in part of that weight.", "The d shell of Sc is wide enough to take in part of the neighbours' states, so its weight in the filled states and at the Fermi level can be too high.", "The remaining notes are on the crystal's structure and ground state.", "r²SCAN can give a metal moments that are too large, or that the real one lacks, and can choose the wrong order."], "caution": "The crystal's structure or ground state is in some doubt; see the notes after the results.", "structure": {"cell": {"a": 7.589, "b": 15.981, "c": 5.039}, "sites": [["Sc", "8j", 0.1199, 0.1421, 0], ["Mn", "8g", 0, 0.3069, 0.25], ["Mn", "8j", 0.2499, 0.4414, 0], ["Si", "4a", 0, 0, 0.25], ["Si", "8j", 0.0713, 0.5665, 0], ["Si", "8j", 0.2057, 0.7895, 0]], "relaxed_in": "r²SCAN", "starting_structure": "a guess, made by putting other elements into another crystal's structure, and relaxing or resizing it with learned potentials"}, "values": {"filled_shells": {"Sc 3d": {"electrons_per_atom": 2.1, "centre_eV": -2.54, "lower_mark_eV": -6.9, "upper_mark_eV": -0.5}, "Mn 3d": {"electrons_per_atom": 5.9, "centre_eV": -2.47, "lower_mark_eV": -4.6, "upper_mark_eV": -0.8}, "Si 3p": {"electrons_per_atom": 3.1, "centre_eV": -3.91, "lower_mark_eV": -7.7, "upper_mark_eV": -1.4}}, "states_at_the_fermi_level_per_eV_per_atom": 0.34, "mean_states_per_eV_per_atom_in_ranges_from_the_fermi_level": {"−1.5 to 0 eV": 0.61, "−0.3 to 0 eV": 0.38, "0 to 0.3 eV": 0.5, "0 to 1.5 eV": 0.59}, "shares_at_the_fermi_level_percent": {"Mn 3d": 53, "Sc 3d": 22, "Si 3p": 16, "the rest": 8}, "states_at_the_fermi_level_per_eV_per_atom_of_its_element": {"Sc 3d": 0.41, "Mn 3d": 0.5, "Si 3p": 0.12}}, "ground_state": {"method": "r²SCAN", "program": "our DFT code", "energy_above_hull_meV_per_atom": 0, "magnetic_order": "antiferromagnetic"}, "notes_on_the_results": {"notes": ["Within 1.5 eV of the Fermi level the density of states, per eV and atom and averaged over about 0.1 eV, is highest (0.97) at −1.45 eV. Within 1.5 eV of the Fermi level it is lowest (0.34) at the Fermi level.", "The remaining notes are on the crystal's structure and ground state.", "A non-collinear magnetic order, of which none was calculated, is likely to be lower.", "In its magnetic order, a distortion shifts atoms by up to 0.01 Å, which is averaged out in the structure that is given."]}, "run_times": {"this_property": ["Our DFT code, r²SCAN single point with density of states (22 atoms, 320 k-points, 1,960-point k-mesh for the density of states, spin-polarised): 8.0 min on 16 vCPUs (AMD EPYC)."]}}